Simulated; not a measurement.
{"formula": "TlLu(CO3)2", "space_group": "C2/c", "property": "Bader charges", "method": {"name": "r²SCAN, with Bader's analysis of the density", "program": "our DFT code", "known_error": "In our tests on over 100 crystals, our DFT code's and VASP's mean charges of an element differed by 0.01 e in the median, and by about 0.3 e at most, in perchlorates, where our DFT code's match a calculation with all the electrons."}, "notes": ["A Bader charge is not an oxidation state: in a salt it's usually smaller, and in an alloy it also counts how the atoms share the space.", "Our own script averages the atoms' charges, and gives any maximum of the density on a bond between two like atoms of a non-metal or metalloid to those atoms.", "The values leave out spin–orbit coupling.", "The remaining notes are on the crystal's structure and ground state.", "The gap in r²SCAN is typically 20 to 30% too narrow, by our tests.", "With spin–orbit coupling a gap in r²SCAN is usually too narrow, so it needn't be nearer the real one than the gap without."], "values": {"mean_charges_e": {"Tl": 0.84, "Lu": 2.33, "C": 2.39, "O": -1.33}, "mean_basin_volumes_Å3": {"Tl": 28.7, "Lu": 12.1, "C": 3.2, "O": 15.5}}, "structure": {"cell": {"a": 8.698, "b": 9.857, "c": 6.881, "beta": 108.09}, "sites": [["Tl", "4e", 0, 0.1018, 0.25], ["Lu", "4e", 0, 0.6622, 0.25], ["C", "8f", 0.2081, 0.3874, 0.2247], ["O", "8f", 0.094, 0.3302, 0.0827], ["O", "8f", 0.1594, 0.1769, 0.6918], ["O", "8f", 0.1907, 0.4925, 0.7845]], "relaxed_in": "r²SCAN", "starting_structure": "a guess, made by putting other elements into another crystal's structure, and relaxing or resizing it with learned potentials"}, "ground_state": {"method": "r²SCAN", "program": "our DFT code", "energy_above_hull_meV_per_atom": 0, "magnetic_order": "none"}, "run_times": {"this_property": ["Our DFT code, r²SCAN single point with Bader charges (20 atoms, 144 k-points): 12 s on 16 vCPUs (AMD EPYC)."]}}